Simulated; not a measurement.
{"formula": "Y3GeTe2", "space_group": "C2/m", "property": "orbital make-up of the electronic states", "method": {"name": "r²SCAN+rVV10, with Löwdin's projections of the states", "program": "our DFT code", "known_error": "In our tests on 61 crystals, our DFT code and VASP agreed within 0.05 eV on a centre and 1 point on a share nine times in ten, but another choice of orbitals often changes a share by 10 to 60% of itself, and typically moves a centre by 0.1 eV, or by 0.3 for an early metal's d and 0.7 for a metal's p."}, "notes": ["Our DFT code projects the states on free atoms' orbitals, made orthogonal by Löwdin's method, and our own script averages over energy, so counts and shares are approximate.", "A shell's centre is the mean energy of the middle 80% of its filled states, over all its element's atoms, and its marks are the means around their 10% and 90% points. Its count includes its share of the bonds, so a formally empty shell has one too.", "Energies are from the Fermi level, and states are counted down to −17 eV. A shell may have gaps between its marks, so its centre is a mean and needn't be a level. Weight in a distant band can pull a mark far out, and the centre too.", "Densities of states are of both spins, and are converged to about 5%, except beside narrow peaks and in dips. Those at the Fermi level are averaged over about 0.1 eV, so beside a steep edge they take in its tail.", "The rest of the states lies in shells that aren't named, such as most elements' outer s, or in no orbital, as between the atoms. Most metals' empty p shells aren't projected on, so their neighbours' counts and shares take in part of that weight.", "The d shell of Y is wide enough to take in part of the neighbours' states, so its weight in the filled states and at the Fermi level can be too high.", "These states are calculated without spin–orbit coupling, which would split Te 5p."], "caution": "The crystal's structure or ground state is in some doubt; see the notes after the results.", "structure": {"cell": {"a": 7.407, "b": 12.821, "c": 7.472, "beta": 109.29}, "sites": [["Y", "4i", 0.2793, 0, 0.7772], ["Y", "8j", 0.247, 0.3234, 0.7724], ["Ge", "4g", 0, 0.3322, 0], ["Te", "2a", 0, 0, 0], ["Te", "2d", 0, 0.5, 0.5], ["Te", "4h", 0, 0.16, 0.5]], "relaxed_in": "r²SCAN+rVV10", "starting_structure": "a guess, made by putting other elements into another crystal's structure, and relaxing or resizing it with learned potentials"}, "values": {"filled_shells": {"Y 4d": {"electrons_per_atom": 2.1, "centre_eV": null, "lower_mark_eV": null, "upper_mark_eV": -0.7}, "Ge 4s": {"electrons_per_atom": 1.4, "centre_eV": -8.54, "lower_mark_eV": -8.8, "upper_mark_eV": -7.6}, "Ge 4p": {"electrons_per_atom": 3.3, "centre_eV": -2.07, "lower_mark_eV": -3.6, "upper_mark_eV": -1.5}, "Te 5s": {"electrons_per_atom": 1.6, "centre_eV": -12.55, "lower_mark_eV": -12.9, "upper_mark_eV": -12.1}, "Te 5p": {"electrons_per_atom": 4.6, "centre_eV": -4.21, "lower_mark_eV": -5.3, "upper_mark_eV": -2.9}}, "states_at_the_fermi_level_per_eV_per_atom": 0.33, "mean_states_per_eV_per_atom_in_ranges_from_the_fermi_level": {"−1.5 to 0 eV": 0.15, "−0.3 to 0 eV": 0.27, "0 to 0.3 eV": 0.41, "0 to 1.5 eV": 0.55}, "shares_at_the_fermi_level_percent": {"Y 4d": 84, "Te 5p": 6, "Ge 4p": 4, "the rest": 5}, "states_at_the_fermi_level_per_eV_per_atom_of_its_element": {"Y 4d": 0.56, "Ge 4s": 0.003, "Ge 4p": 0.083, "Te 5s": 0.003, "Te 5p": 0.064}}, "ground_state": {"method": "r²SCAN+rVV10", "program": "our DFT code", "energy_above_hull_meV_per_atom": 0, "magnetic_order": "none"}, "notes_on_the_results": {"notes": ["Part of Y 4d lies far down, among the s bands, which pull its lower mark down to −8.5 eV, and can pull its centre too, which comes out at −3.17 eV, so neither is given as a value.", "Within 1.5 eV of the Fermi level the density of states, per eV and atom and averaged over about 0.1 eV, is highest (0.85) at the upper end of that range. Within 1.5 eV of the Fermi level it is lowest (0.047) at −1.05 eV.", "The remaining notes are on the crystal's structure and ground state.", "Learned potentials relaxed some other structures of this formula and put them higher, and DFT didn't calculate them, so one may still be lower."]}, "run_times": {"this_property": ["Our DFT code, r²SCAN+rVV10 single point with density of states (12 atoms, 180 k-points, 1,210-point k-mesh for the density of states): 77 s on 16 vCPUs (AMD EPYC)."]}}